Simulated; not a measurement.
{"formula": "RbLu(NH2)4", "space_group": "C2/c", "property": "band gap", "method": {"name": "HSE06, without phonons or spin–orbit coupling, but for the values that name the coupling", "program": "dft", "known_error": "In our tests on 150 semiconductors to which it gave 1 to 4 eV, HSE06 missed the measured gap by 0.3 eV on average, and was up to about 1 eV too narrow in ionic ones."}, "notes": ["HSE06's band edges were sought on its k-mesh, at points where the ground state's bands lie at or near their edges, and where its own levels pointed to a narrower gap. So a place that symmetry doesn't fix is usually taken from those bands, and is only rough.", "Coordinates of k are in the reciprocal axes of the conventional cell."], "values": {"band_gap_eV": 3.97, "gap_type": "indirect, but nearly direct", "valence_top_at": "near k = (0.28, 0, 0.1)", "conduction_bottom_at": "Γ", "least_direct_gap_eV": 3.99, "least_direct_gap_at": "Γ", "band_gap_with_spin_orbit_eV": 3.95}, "structure": {"cell": {"a": 7.188, "b": 17.034, "c": 5.752, "beta": 116.16}, "sites": [["Rb", "4e", 0, 0.1931, 0.25], ["Lu", "4e", 0, 0.4361, 0.25], ["N", "8f", 0.201, 0.458, 0.6919], ["N", "8f", 0.2036, 0.3421, 0.1875], ["H", "8f", 0.1467, 0.313, 0.0148], ["H", "8f", 0.1527, 0.0201, 0.2403], ["H", "8f", 0.1542, 0.1397, 0.7891], ["H", "8f", 0.2039, 0.4209, 0.8328]], "relaxed_in": "r²SCAN", "starting_structure": "a guess, made by putting other elements into another crystal's structure, and relaxing or resizing it with learned potentials"}, "ground_state": {"method": "r²SCAN", "program": "dft", "energy_above_hull_meV_per_atom": 0, "band_gap_eV": 3.01, "magnetic_order": "none"}, "notes_on_the_results": {"notes": ["The gap with spin–orbit coupling is HSE06's, less the 0.02 eV that the coupling takes from the gap in r²SCAN on this structure."]}, "run_times": {"this_property": ["HSE06 single point with band energies (28 atoms, 20 k-points, bands at 5 k-points): 24 s on 16 vCPUs (Intel Xeon).", "r²SCAN+SOC single point with band energies (28 atoms, 32 k-points, with a search for the band edges over many further k-points): 13 s on 16 vCPUs (AMD EPYC).", "Together these used 9.9 vCPU-minutes.", "Of these, the runs added for a study of the band edges with spin–orbit coupling (methods run: r²SCAN+SOC) used 3.5 vCPU-minutes.", "A calculation may also rest on runs that weren't added for it."]}}